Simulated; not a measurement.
{"material": "amorphous As₂₇Te₆₄.₂Se₈.₈", "family": "chalcogenide glasses", "design": {"Ge": 0, "As": 27, "Sb": 0, "Si": 0, "Ga": 0, "chalcogens": {"Te": 88, "Se": 12}}, "nominal_atomic_percent": {"As": 27, "Te": 64.24, "Se": 8.76}, "method": "One small cell of this glass, which a learned potential quenched from the melt. r²SCAN-D3 in the DFT code relaxed the atoms without spin, in a cell whose volume the potential had set, and HSE06 was run on the result. A gap lies between a cell's highest filled and lowest empty levels at Γ. The gap without tail states leaves about four orbitals per hundred atoms out of each band. The formation energy is from the elements' crystals, with no correction. The quench is many orders of magnitude faster than any real melt's, and the glass has no hydrogen or pores, so a deposited film may be denser or lighter. This composition may crystallise or unmix when it is really melted. In tests r²SCAN-D3 lowered the potential's resting cells by 20 to 75 meV/atom, so the potential's structures are approximate.", "check_against_measurements": "None of these values has been checked against measurements.", "atoms_in_the_cell": {"As": 22, "Se": 7, "Te": 52}, "shows_crystalline_order": false, "formation_energy_ev_per_atom": 0.101, "r2scan_gap_ev": 0.212, "r2scan_gap_without_tail_states_ev": 1.012, "hse06_gap_ev": 0.333, "hse06_gap_without_tail_states_ev": 1.356, "relaxation": {"converged": true, "steps": 18, "energy_change_ev": -3.009, "largest_force_left_ev_per_angstrom": 0.049}, "structure_from_the_learned_potential": {"cubic_cell_side_angstrom": 13.93, "positions_angstrom": {"As": [[3.804, 11.669, 10.051], [0.947, 5.792, 11.086], [5.772, 13.028, 3.113], [0.292, 9.12, 1.745], [10.541, 7.316, 3.371], [0.255, 6.328, 4.733], [8.905, 10.214, 8.537], [5.834, 4.957, 8.71], [0.393, 8.294, 13.283], [2.358, 6.614, 3.408], [9.253, 1.652, 12.611], [1.387, 11.256, 1.066], [2.759, 2.41, 12.848], [2.279, 4.958, 7.474], [1.426, 2.68, 2.154], [13.073, 6.26, 9.412], [5.301, 7.147, 1.878], [3.981, 5.14, 4.658], [11.916, 8.511, 12.684], [1.137, 10.587, 12.617], [2.029, 0.009, 12.655], [11.758, 10.933, 4.316]], "Se": [[7.383, 2.802, 13.62], [5.706, 5.027, 2.964], [6.495, 7.289, 9.049], [5.585, 4.247, 10.993], [3.517, 1.957, 1.195], [4.025, 8.078, 12.376], [5.735, 12.661, 8.951]], "Te": [[9.893, 12.332, 7.318], [9.737, 6.262, 7.212], [5.499, 1.678, 10.752], [7.561, 9.641, 4.07], [6.05, 1.705, 3.372], [7.78, 7.422, 11.24], [0.44, 10.775, 4.672], [0.861, 7.251, 7.61], [8.004, 9.955, 1.338], [4.506, 2.232, 7.157], [3.863, 6.049, 13.863], [11.313, 5.989, 13.402], [2.97, 10.44, 7.82], [0.525, 3.542, 13.763], [1.63, 3.653, 9.669], [10.516, 1.524, 5.129], [8.376, 4.019, 8.393], [4.093, 12.456, 5.073], [3.903, 10.52, 1.234], [4.911, 12.217, 13.211], [8.635, 3.949, 1.66], [2.707, 0.887, 5.469], [2.189, 13.741, 10.032], [2.698, 7.567, 10.175], [13.146, 0.589, 4.886], [12.68, 11.668, 12.47], [5.052, 7.155, 6.034], [13.278, 0.649, 8.16], [11.092, 2.65, 1.309], [9.876, 0.32, 2.388], [0.661, 3.9, 5.67], [12.678, 5.957, 2.527], [11.928, 3.155, 10.729], [0.402, 11.352, 7.39], [9.912, 5.124, 11.069], [11.377, 2.7, 7.981], [12.245, 8.675, 10.059], [13.343, 0.494, 12.677], [7.734, 7.24, 0.839], [9.02, 13.186, 13.737], [6.416, 10.517, 7.684], [11.787, 10.16, 1.779], [11.406, 12.979, 9.589], [13.866, 0.465, 2.152], [8.165, 1.134, 10.214], [3.305, 8.78, 4.593], [11.343, 8.602, 5.548], [6.574, 10.094, 11.948], [7.965, 12.343, 4.484], [7.043, 1.883, 5.962], [8.875, 11.356, 10.98], [9.37, 5.278, 4.64]]}}, "structure_relaxed_by_dft": {"cubic_cell_side_angstrom": 13.93, "positions_angstrom": {"As": [[4.059, 11.738, 9.649], [1.035, 6.086, 11.124], [5.849, 13.123, 3.071], [0.395, 9.155, 1.536], [10.509, 7.274, 3.605], [0.144, 6.104, 4.77], [9.098, 10.1, 8.398], [5.796, 4.726, 9.07], [0.217, 8.513, 13.056], [2.085, 6.405, 3.226], [9.261, 1.572, 12.752], [1.385, 11.364, 0.839], [3.3, 1.856, 13.116], [2.42, 5.13, 7.413], [1.645, 2.679, 2.241], [13.164, 6.188, 9.444], [5.215, 7.112, 1.649], [3.857, 4.965, 4.236], [11.75, 8.75, 12.504], [1.089, 10.751, 12.351], [2.16, 13.657, 12.491], [11.762, 10.738, 4.34]], "Se": [[7.265, 2.176, 0.071], [4.969, 4.751, 2.073], [6.114, 7.039, 9.267], [5.844, 3.976, 11.368], [3.333, 1.085, 1.454], [3.596, 8.853, 12.42], [5.843, 12.688, 8.308]], "Te": [[10.146, 12.232, 7.26], [9.623, 6.146, 7.492], [5.767, 1.505, 10.661], [7.4, 9.807, 4.318], [6.151, 1.755, 3.489], [7.132, 7.186, 11.703], [0.461, 11.213, 4.413], [0.9, 7.303, 7.593], [7.667, 9.99, 1.446], [4.224, 1.957, 7.249], [3.763, 6.547, 13.489], [11.293, 6.336, 13.428], [3.002, 10.249, 7.579], [1.22, 3.516, 13.681], [1.899, 3.986, 9.744], [10.471, 1.685, 5.526], [8.445, 3.903, 8.69], [3.888, 12.476, 4.765], [3.996, 10.837, 1.133], [4.918, 12.731, 13.21], [8.579, 3.993, 1.305], [2.775, 1.063, 5.125], [2.454, 13.798, 9.839], [2.461, 8.077, 10.059], [13.038, 0.766, 5.26], [12.695, 12.071, 12.633], [5.236, 7.069, 5.11], [13.28, 0.791, 8.818], [11.14, 2.609, 1.677], [9.97, 0.188, 2.285], [0.685, 3.781, 5.923], [12.521, 5.804, 2.663], [11.992, 3.592, 10.985], [0.418, 11.209, 7.193], [9.772, 5.284, 11.253], [11.362, 2.771, 8.32], [12.116, 8.584, 9.895], [13.571, 0.842, 12.864], [7.838, 7.249, 0.974], [9.394, 13.052, 13.664], [6.553, 10.307, 7.678], [11.812, 9.949, 1.829], [11.774, 12.56, 9.731], [13.631, 0.844, 2.404], [8.432, 0.954, 10.3], [2.994, 8.626, 4.421], [11.564, 8.448, 5.7], [6.564, 9.907, 11.751], [7.931, 12.48, 4.552], [6.895, 2.121, 6.052], [9.013, 10.971, 10.899], [9.06, 5.408, 4.887]]}}, "run_times": ["a learned potential's quench at 0.5 K/ps in LAMMPS, 4 melts to a run, 4 runs (400 atoms): 4,022 to 5,365 s each on 4 vCPUs (AMD EPYC, Intel Xeon).", "a learned potential's quench of 6 small cells in LAMMPS (81 atoms): 199 s on 4 vCPUs (AMD EPYC).", "r²SCAN-D3 relaxation, 6 runs (81 atoms): 356 to 1,059 s each on 16 vCPUs (AMD EPYC, Intel Xeon).", "r²SCAN-D3 single point, 6 runs (81 atoms): 9 to 55 s each on 16 vCPUs (AMD EPYC, Intel Xeon).", "HSE06 single point, 6 runs (81 atoms): 30 to 94 s each on 16 vCPUs (AMD EPYC, Intel Xeon)."]}